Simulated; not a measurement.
{"series": "Paramagnetic Os on a cation's site, where that cation's formal charge and the defect's charge add to +7, with S = 1/2", "what_changes": "the host or the site, and with them perhaps the atom that holds the spin", "about": "These values are gathered from the members' own records, and the series may have further members that aren't given here. A pair of members is compared in the methods that have both. The methods disagree on it if two put it in opposite orders, each by more than any stated margin, and it's otherwise too close to tell if one is within that margin. Signs are counted likewise. A percentage is null where the mean size is within the margin. Agreement between methods doesn't show that they're right.", "quantities": [{"quantity": "the isotropic hyperfine coupling of ¹⁸⁹Os, in MHz", "methods_and_checks": ["These are calculated by DFT in VASP, in HSE06, a dielectric-dependent PBE0, r²SCAN and PBEsol, all at HSE06's static structure, with no spin–orbit coupling. Even in the hybrids, a small isotropic part can be off by tens of per cent or more for that reason, as each record's tests on radicals show. Each cell has one k-point. For the same spin density a coupling goes as 1/S. Against measured couplings, HSE06's median error in size was 7% for nuclei other than transition-metal guests' own, which passed our check, and 39% for those, which missed it: d³ and d⁵ ions were too small, and the d⁷ and d⁸ ions of Co, Ni and Cu too large."], "members": [{"member": "Os_Hf(+3) in monoclinic HfO₂", "note": "the PAW file's error in its metal's a is large", "HSE06": -298.0, "DD-PBE0": -312.0, "PBEsol": -180.0}, {"member": "Os_Sn(+3) in rutile SnO₂", "note": "the PAW file's error in its metal's a is large", "HSE06": -235.0, "DD-PBE0": -261.0, "PBEsol": -101.0}, {"member": "Os_Ti(+3) in rutile TiO₂", "note": "the PAW file's error in its metal's a is large", "HSE06": -321.0, "DD-PBE0": -296.0, "PBEsol": -199.0}, {"member": "Os_Ti(+3) in tetragonal SrTiO₃", "note": "its own record has a further note; the PAW file's error in its metal's a is large", "HSE06": -321.0, "DD-PBE0": -308.0, "PBEsol": -197.0}, {"member": "Os_Zr(+3) in monoclinic ZrO₂", "note": "a small coupling of Zr is rough; the PAW file's error in its metal's a is large", "HSE06": -293.0, "DD-PBE0": -301.0, "PBEsol": -177.0}], "agreement": {"margin": 1.0, "all methods": {"on_each_member's_sign": {"agree": 5, "disagree": 0}, "on_each_pair's_order": {"agree": 6, "disagree": 4}}, "DD-PBE0 against HSE06": {"on_each_member's_sign": {"agree": 5, "disagree": 0}, "on_each_pair's_order": {"agree": 6, "disagree": 3, "too_close_to_tell": 1}, "mean_difference": -2.0, "mean_absolute_difference_as_percent_of_the_mean_size": 5.9, "mean_absolute_difference_in_changes_between_members_as_percent_of_their_mean_size": 64.5}, "PBEsol against HSE06": {"on_each_member's_sign": {"agree": 5, "disagree": 0}, "on_each_pair's_order": {"agree": 9, "disagree": 0, "too_close_to_tell": 1}, "mean_difference": 123.0, "mean_absolute_difference_as_percent_of_the_mean_size": 41.8, "mean_absolute_difference_in_changes_between_members_as_percent_of_their_mean_size": 21.0}}}, {"quantity": "the net spin in the space that is nearer to the guest than to any other atom, in electrons", "methods_and_checks": ["These are calculated by DFT in VASP, in HSE06, a dielectric-dependent PBE0, r²SCAN and PBEsol, all at HSE06's static structure, with no spin–orbit coupling. Even in the hybrids, a small isotropic part can be off by tens of per cent or more for that reason, as each record's tests on radicals show. Each cell has one k-point. For the same spin density a coupling goes as 1/S. Against measured couplings, HSE06's median error in size was 7% for nuclei other than transition-metal guests' own, which passed our check, and 39% for those, which missed it: d³ and d⁵ ions were too small, and the d⁷ and d⁸ ions of Co, Ni and Cu too large."], "members": [{"member": "Os_Hf(+3) in monoclinic HfO₂", "note": "the PAW file's error in its metal's a is large", "HSE06": 0.667, "DD-PBE0": 0.657, "r²SCAN": 0.625, "PBEsol": 0.562}, {"member": "Os_Sn(+3) in rutile SnO₂", "note": "the PAW file's error in its metal's a is large", "HSE06": 0.674, "DD-PBE0": 0.672, "r²SCAN": 0.626, "PBEsol": 0.543}, {"member": "Os_Ti(+3) in rutile TiO₂", "note": "the PAW file's error in its metal's a is large", "HSE06": 0.68, "DD-PBE0": 0.647, "r²SCAN": 0.641, "PBEsol": 0.583}, {"member": "Os_Ti(+3) in tetragonal SrTiO₃", "note": "its own record has a further note; the PAW file's error in its metal's a is large", "HSE06": 0.595, "DD-PBE0": 0.577, "r²SCAN": 0.562, "PBEsol": 0.503}, {"member": "Os_Zr(+3) in monoclinic ZrO₂", "note": "a small coupling of Zr is rough; the PAW file's error in its metal's a is large", "HSE06": 0.662, "DD-PBE0": 0.647, "r²SCAN": 0.62, "PBEsol": 0.56}], "agreement": {"margin": 0.02, "all methods": {"on_each_member's_sign": {"agree": 5, "disagree": 0}, "on_each_pair's_order": {"agree": 4, "disagree": 1, "too_close_to_tell": 5}}, "DD-PBE0 against HSE06": {"on_each_member's_sign": {"agree": 5, "disagree": 0}, "on_each_pair's_order": {"agree": 4, "disagree": 0, "too_close_to_tell": 6}, "mean_difference": -0.0156, "mean_absolute_difference_as_percent_of_the_mean_size": 2.4, "mean_absolute_difference_in_changes_between_members_as_percent_of_their_mean_size": 38.5}, "r²SCAN against HSE06": {"on_each_member's_sign": {"agree": 5, "disagree": 0}, "on_each_pair's_order": {"agree": 4, "disagree": 0, "too_close_to_tell": 6}, "mean_difference": -0.0408, "mean_absolute_difference_as_percent_of_the_mean_size": 6.2, "mean_absolute_difference_in_changes_between_members_as_percent_of_their_mean_size": 18.1}, "PBEsol against HSE06": {"on_each_member's_sign": {"agree": 5, "disagree": 0}, "on_each_pair's_order": {"agree": 4, "disagree": 0, "too_close_to_tell": 6}, "mean_difference": -0.105, "mean_absolute_difference_as_percent_of_the_mean_size": 16.1, "mean_absolute_difference_in_changes_between_members_as_percent_of_their_mean_size": 47.3}}}]}